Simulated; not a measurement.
{"reaction": "Rh(CH2CHCH2)(CO)2 + Si2H6 → RhH(CO)2 + CH2CHCH2SiH2SiH3", "what": "Exchange of ligands in the gas: CH2CHCH2 on Rh changes places with H on the Si of Si2H6.", "abbreviations": {"CH2CHCH2": "allyl"}, "about": "One reaction of two uncharged molecules in the gas. The first is a precursor for atomic layer or chemical vapour deposition, a fragment of one or the product of its earlier exchanges, and the other a co-reactant, etchant, by-product or radical that it may meet. Such reactions run where doses overlap, and are only analogues of those on a surface. The reaction was listed by rule, so the same pair may react faster in another way, and its molecules may never have been made. Each is taken as a monomer, though some, such as BH3 and many of Al's, dimerise. Formulas show which atoms are joined, and no multiple bonds.", "method": {"program": "PySCF 2.15.1, in Gaussian basis sets with density fitting. Elements beyond Kr have scalar-relativistic core potentials, and lighter ones no relativity.", "search": "The learned potential OrbMol-v2 searched each molecule's shapes, conformers and spins. It sought the path from random guesses with the bonds half made, and by drawing the free molecules together, and followed each saddle down on both sides. Isomers of one complex are taken to interconvert freely.", "structures": "The lowest few forms of each molecule and the lowest path's saddles were relaxed in ωB97X-D3(BJ), in def2-TZVP with def2-SVP on C and H. So were that path's intermediates, and the reactants' complex and the deepest one where the potential binds them by over 34 kJ/mol, in one whole spin. That functional also gave the harmonic vibrations (by finite differences), the dipoles, the Mayer bond orders and the Hirshfeld charges, whose free atoms are spherical, spin-restricted Hartree–Fock ones.", "energies": "Single points on those structures in def2-TZVPD, with no counterpoise correction. ωB97M-V is the main method, and each molecule has the spin that is lowest in it. Open shells are unrestricted, and so is a singlet saddle, pair's complex or molecule with a partly filled d shell, where ωB97X-D3(BJ) finds that lower. Those states were tested for stability only in that functional, from which the others start. The d⁰ molecules of Cr, Ru and Os were tested too, unless a doubt says otherwise, but are taken as open shells only where all four functionals prefer that by 8 kJ/mol or more, since exact exchange favours it. Other singlet molecules are restricted and untested. r²SCAN has no exact exchange, and usually puts barriers too low. Spin–orbit coupling is left out, but for the levels of free O, OH and halogen atoms, which are from separate first-order PBE0 runs in our DFT code.", "CCSD(T)": "On restricted Hartree–Fock orbitals with a frozen core, in def2-TZVPP, plus MP2's change on going to def2-QZVPP. It isn't extrapolated to a complete basis. Transition metals' outer s and p shells, and the d shells of Ga to Br and In to I, are correlated in these valence bases with no counterpoise correction, which overbinds their saddles and complexes (by up to 26 kJ/mol, or 39%, in a few tests in MP2).", "thermal_terms": "Ideal gases at 1 bar, of rigid rotors with unscaled harmonic vibrations, each in one conformer. The entropy of modes under about 100 cm⁻¹ is damped by Grimme's formula. All the methods share these terms.", "rates": "Transition-state theory from the free reactants over each saddle, with Eckart's tunnelling. That is in series with their meeting, as hard spheres 5 Å across, and with the products' parting, by detailed balance with such a meeting (or for a single product, with its falling apart at kT/h). They're forward rates, in the limit of high pressure, with any complex in a steady state. An error of 10 kJ/mol changes one eightfold at 300 °C. The shared entropies' error can be tenfold too, and isn't in the spread."}, "known_errors": ["Against measurements on small molecules, ωB97M-V missed three of our five marks. Its reaction enthalpies are off by 7 kJ/mol on average (8%) in 27 cases with no transition metal, which passed, and by 20 (24%) in 14 with one, which missed. Its 16 rates of abstraction are off threefold on average, which passed. Its 12 other rates are off twentyfold, and their changes between like cases by 106%, which missed. The worst are its only two of transition metals: Ti(NMe2)4 with NH3 is ten million times too slow, for no known reason, and Fe(CO)4 with H2, which changes spin, 20,000 times too fast. Its 20 activation energies are off by 7 kJ/mol (42%), which missed. In that order CCSD(T), which lacks that Ti case, is off by 6%, 16%, elevenfold, eightfold and 21%. Four more cases have no calculated rate. Nearly all the rates are of silanes and germanes, and none is of Mo, W, Ru, Rh or Ir, nor of an exchange between centres, a silylation, an addition to an oxo or a transfer of O.", "In 47 random cases with a rate, most of them small, a separate search from other random starts gave one over ten times higher in 1 (2%), by 300,000 times, and over ten times lower in 2.", "DFT refines only the potential's lowest saddle for a stage, unless that fails. "], "molecules": {"Rh(CH2CHCH2)(CO)2": {"spin": "singlet", "reacting_bonds": ["Rh–C 2.17 Å, order 0.55; summed over that group's 3 donor atoms, 1.51"], "charges_e": ["Rh +0.16"], "dipole_D": 2.03, "symmetry_number": 1}, "Si2H6": {"spin": "singlet", "reacting_bonds": ["Si–H 1.49 Å, order 0.95"], "charges_e": ["Si +0.20"], "dipole_D": 0.0, "symmetry_number": 6}, "RhH(CO)2": {"spin": "singlet", "reacting_bonds": ["Rh–H 1.52 Å, order 0.92"], "charges_e": ["Rh +0.08"], "dipole_D": 1.56, "symmetry_number": 1}, "CH2CHCH2SiH2SiH3": {"spin": "singlet", "reacting_bonds": ["Si–C 1.89 Å, order 1.04"], "charges_e": ["Si +0.23"], "dipole_D": 0.81, "symmetry_number": 1}}, "reaction_enthalpy_at_298_K_kJ_mol": {"ωB97M-V": 110.7, "PW6B95-D3(BJ)": 115.4, "PBE0-D3(BJ)": 115.3, "r²SCAN-D4": 129.4, "CCSD(T)": 125.1, "range": "18.7 kJ/mol, 16% of their mean size", "signs": "agree"}, "of_which_zero_point_kJ_mol": -3.2, "reaction_entropy_at_298_K_J_mol_K": 46.6, "ωB97M-V_reaction_free_energy_at_1_bar_kJ_mol": {"100 °C": 93.6, "200 °C": 89.3, "300 °C": 85.0, "400 °C": 80.8}, "paths": [{"whole_spin": "singlet", "tries": 128, "path": "The lowest that one search found. A lower one may exist.", "another_search": "Those tries were in two searches, and the other's path is 0.7 powers of ten slower at 300 °C in ωB97M-V.", "stages": [{"saddle_between": "the reactants' complex and an intermediate that of the reacting bonds has only the old Rh–C and the new Rh–H, by descents in DFT", "imaginary_mode_cm-1": "44i", "enthalpy_over_the_free_reactants_at_298_K_kJ_mol": {"ωB97M-V": -1.6, "PW6B95-D3(BJ)": 5.1, "PBE0-D3(BJ)": -7.4, "r²SCAN-D4": -9.6, "range": "14.7 kJ/mol, of values near zero", "signs": "differ"}, "of_which_zero_point_kJ_mol": 6.3, "entropy_at_298_K_J_mol_K": -173.3, "parting": ["Rh–C 2.15 Å, order 0.68; summed over that group's 3 donor atoms, 1.79", "Si–H 1.63 Å, order 0.60"], "forming": ["Rh–H 1.74 Å, order 0.37", "Si–C 3.45 Å, order 0.03"], "other_bonds_between_the_two": ["Rh–Si 2.53 Å, order 0.47"], "charge_on_the_first_reactants_atoms_e": 0.14, "structure_Å": "Rh 0.00 0.00 0.00; C 0.48 -1.89 1.13; H 1.31 -1.61 1.78; H -0.33 -2.44 1.61; C 0.69 -2.03 -0.25; H 0.00 -2.63 -0.85; C 1.61 -1.13 -0.88; H 1.71 -1.16 -1.97; H 2.53 -0.87 -0.35; C -0.70 0.48 -1.72; O -1.08 0.73 -2.77; C -1.59 0.42 1.01; O -2.53 0.62 1.61; Si 1.36 2.12 0.24; H 1.14 0.74 1.09; H 2.23 2.64 1.34; H 2.25 2.05 -0.94; Si -0.35 3.67 0.00; H 0.15 5.08 0.00; H -1.30 3.52 1.14; H -1.09 3.43 -1.26"}, {"saddle_between": "an intermediate that of the reacting bonds has only the old Rh–C and the new Rh–H and the products' complex, by descents on the potential, whose saddle is like this one", "imaginary_mode_cm-1": "157i", "enthalpy_over_the_free_reactants_at_298_K_kJ_mol": {"ωB97M-V": 47.0, "PW6B95-D3(BJ)": 49.9, "PBE0-D3(BJ)": 40.6, "r²SCAN-D4": 39.1, "range": "10.8 kJ/mol, 24% of their mean size", "signs": "agree"}, "of_which_zero_point_kJ_mol": 8.5, "entropy_at_298_K_J_mol_K": -180.3, "parting": ["Rh–C 2.23 Å, order 0.35; summed over that group's 3 donor atoms, 0.99", "Si–H 3.05 Å, order 0.00"], "forming": ["Rh–H 1.58 Å, order 0.80", "Si–C 2.09 Å, order 0.77"], "other_bonds_between_the_two": ["Rh–Si 2.55 Å, order 0.42"], "charge_on_the_first_reactants_atoms_e": 0.17, "structure_Å": "Rh 0.00 0.00 0.00; C 0.85 -1.45 1.72; H 1.40 -0.71 2.30; H 0.13 -2.07 2.25; C 1.24 -1.80 0.44; H 0.82 -2.70 -0.01; C 2.17 -1.00 -0.39; H 2.70 -1.63 -1.11; H 2.88 -0.41 0.19; C -1.16 1.44 0.15; O -1.89 2.31 0.30; C -1.21 -1.12 -1.07; O -1.95 -1.72 -1.70; Si 0.42 2.17 -2.55; H -1.02 1.87 -2.76; H 0.97 2.74 -3.82; H 0.55 3.22 -1.50; Si 1.60 0.25 -1.97; H 3.02 0.65 -2.16; H 1.29 -0.76 -3.02; H 0.84 1.02 0.88"}], "lowest_complexes_found": [{"what": "the reactants' complex", "enthalpy_over_the_free_reactants_at_298_K_kJ_mol": {"ωB97M-V": -58.3, "PW6B95-D3(BJ)": -42.8, "PBE0-D3(BJ)": -49.5, "r²SCAN-D4": -50.1, "range": "15.5 kJ/mol, 31% of their mean size", "signs": "agree"}, "entropy_at_298_K_J_mol_K": -172.7, "parting": ["Rh–C 2.16 Å, order 0.65; summed over that group's 3 donor atoms, 1.59", "Si–H 1.49 Å, order 0.94"], "forming": ["Rh–H 3.20 Å, order 0.00", "Si–C 3.09 Å, order 0.12"], "other_bonds_between_the_two": ["Rh–Si 2.39 Å, order 0.78", "Rh–Si 2.36 Å, order 0.78"], "charge_on_the_first_reactants_atoms_e": 0.26}, {"what": "an intermediate that of the reacting bonds has only the old Rh–C and the new Rh–H", "enthalpy_over_the_free_reactants_at_298_K_kJ_mol": {"ωB97M-V": -24.9, "PW6B95-D3(BJ)": -11.8, "PBE0-D3(BJ)": -25.2, "r²SCAN-D4": -28.4, "range": "16.6 kJ/mol, 74% of their mean size", "signs": "agree"}, "entropy_at_298_K_J_mol_K": -161.7, "parting": ["Rh–C 2.15 Å, order 0.64; summed over that group's 3 donor atoms, 1.53", "Si–H 2.28 Å, order 0.13"], "forming": ["Rh–H 1.58 Å, order 0.76", "Si–C 3.19 Å, order 0.08"], "other_bonds_between_the_two": ["Rh–Si 2.35 Å, order 0.80"], "charge_on_the_first_reactants_atoms_e": 0.25}]}], "rates": {"°C": [100, 200, 300, 400], "log10_rate_constant_cm3_per_molecule_and_s": {"ωB97M-V": [-22.9, -20.9, -19.9, -19.1], "PW6B95-D3(BJ)": [-23.4, -21.2, -20.1, -19.4], "PBE0-D3(BJ)": [-23.3, -20.4, -19.3, -18.6], "r²SCAN-D4": [-25.3, -21.4, -19.4, -18.5], "range": [2.4, 1.0, 0.8, 0.9]}, "ωB97M-V_log10_chance_per_collision": [-13.4, -11.5, -10.5, -9.8], "ωB97M-V_limited_at_300_°C_by": "a saddle", "ωB97M-V_tunnelling_factor_at_the_highest_saddle": [1.0, 1.0, 1.0, 1.0]}, "doubts": ["Some of these results are doubtful; see the notes after them."], "notes_on_the_results": {"doubts": ["DFT didn't confirm the potential's lowest saddle for a stage of the singlet path, so the one given is from its next, which was up to 39 kJ/mol higher."]}, "run_times": ["search over shapes, conformers and spins, with the learned potential OrbMol-v2, 4 runs (6 to 15 atoms): 16 to 55 s each on 4 vCPUs (AMD EPYC, Intel Xeon).", "ωB97X-D3(BJ) relaxations and vibrations, and single points in four functionals, in PySCF, 2 runs (13 to 15 atoms): 366 to 844 s each on 8 vCPUs (AMD EPYC, Intel Xeon).", "ωB97X-D3(BJ) relaxations and vibrations, and single points in four functionals, in PySCF (8 atoms): 60 s on 4 vCPUs (AMD EPYC).", "ωB97X-D3(BJ) relaxations and vibrations, and single points in four functionals, in PySCF (6 atoms): 927 s on 16 vCPUs (AMD EPYC).", "search for a reaction's path, with the learned potential OrbMol-v2, 2 runs (21 atoms): 693 to 792 s each on 16 vCPUs (AMD EPYC).", "ωB97X-D3(BJ) saddle search and vibrations, and single points in four functionals, in PySCF, 4 runs (21 atoms): 1,315 to 9,746 s each on 16 vCPUs (AMD EPYC, Intel Xeon).", "ωB97X-D3(BJ) relaxation of a complex, its vibrations, and single points in four functionals, in PySCF, 4 runs (21 atoms): 1,469 to 2,117 s each on 16 vCPUs (AMD EPYC, Intel Xeon).", "ωB97X-D3(BJ) descents from a saddle, in PySCF (21 atoms): 3,868 s on 16 vCPUs (AMD EPYC).", "CCSD(T) in a triple-zeta basis, and MP2 in that and a quadruple-zeta one, in PySCF, 2 runs (13 to 15 atoms): 552 to 2,794 s each on 16 vCPUs (AMD EPYC, Intel Xeon).", "CCSD(T) in a triple-zeta basis, and MP2 in that and a quadruple-zeta one, in PySCF (8 atoms): 59 s on 4 vCPUs (AMD EPYC).", "CCSD(T) in a triple-zeta basis, and MP2 in that and a quadruple-zeta one, in PySCF (6 atoms): 528 s on 8 vCPUs (AMD EPYC)."]}